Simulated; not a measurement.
{"formula": "AcMgH5", "space_group": "Cmcm", "property": "effective masses", "method": {"name": "r²SCAN without spin–orbit coupling or phonons, as the bare bands' conductivity masses, averaged over each edge's carriers at 300 K", "program": "The DFT code and BoltzTraP2 26.3.1", "known_error": "In our tests against HSE06 with spin–orbit coupling, r²SCAN's mean masses were 8% off for the electrons of 12 semiconductors and 13% off for the holes of nine, which were mostly too light."}, "notes": ["A carrier's mass is the harmonic mean over directions.", "The distance to the next band is the least at one k-point, among the states within 0.1 eV of the edge.", "Coordinates of k are in the reciprocal axes of the conventional cell.", "The remaining notes are on the crystal's structure and ground state.", "The gap in r²SCAN is typically 20 to 30% too narrow, by our tests."], "values": {"electron_mass_mₑ": 0.4, "electron_masses_by_direction_mₑ": {"along c": 0.35, "along a": 0.39, "along b": 0.46}, "electron_density_of_states_mass_mₑ": 0.62, "effective_density_of_conduction_states_at_300_K_per_cm3": 1.2e+19, "conduction_bottom_at": "near k = (0.26, 0, 0)", "distance_to_the_next_conduction_band_eV": 1.14, "hole_mass_mₑ": 0.94, "hole_masses_by_direction_mₑ": {"along c": 0.57, "along a": 0.83, "along b": 4.5}, "hole_density_of_states_mass_mₑ": 2.6, "effective_density_of_valence_states_at_300_K_per_cm3": 1.1e+20, "valence_top_at": "near k = (0.14, 0.96, 0)", "distance_to_the_next_valence_band_eV": 0.1}, "structure": {"cell": {"a": 4.575, "b": 12.958, "c": 5.103}, "sites": [["Ac", "4c", 0, 0.1474, 0.25], ["Mg", "4c", 0, 0.4265, 0.25], ["H", "4c", 0, 0.8527, 0.25], ["H", "8e", 0.2442, 0, 0], ["H", "8f", 0, 0.3203, 0.51]], "relaxed_in": "r²SCAN", "starting_structure": "a guess, made by putting other elements into another crystal's structure, and relaxing or resizing it with learned potentials"}, "ground_state": {"method": "r²SCAN", "program": "dft", "energy_above_hull_meV_per_atom": 5, "magnetic_order": "none"}, "run_times": {"this_property": ["r²SCAN single point with band energies, 2 runs (14 atoms, 75 k-points): 7 s (bands at 2 k-points) and 11 s (bands at 70 k-points) on 4 vCPUs (Intel Xeon).", "r²SCAN single point with band energies, 5 runs (14 atoms, 75 k-points): from 9 s (bands at 267 k-points) to 12 s (bands at 320 k-points) on 16 vCPUs (Intel Xeon), summing to 56 s.", "BoltzTraP2, band interpolation and Boltzmann transport (14 atoms, 3 bands, 791 irreducible k-points): 25 s on 4 vCPUs (AMD EPYC).", "Together these used 18 vCPU-minutes."]}}